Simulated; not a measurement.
{"material": "Pm-3m VIr₃(110) on P-1 In₄Sn₃O₁₂(100)", "family": "metals on semiconductors and insulators", "design": {"substrate": "In4Sn3O12", "film": "VIr3", "fit": 1}, "method": "One abrupt interface between two stoichiometric slabs in vacuum, at 0 K, with the film strained to the substrate. Indices are on the axes of each space group's standard setting. Each crystal was relaxed beforehand in r²SCAN+rVV10 in VASP. The learned potential PET-MAD ranked its faces and endings, and with D3 chose the arrangement, and but for magnetic metals and some other magnets set the film's thinning and inner displacements and each slab's far face, which DFT holds as they are. r²SCAN+rVV10 in our DFT code (PAW, 480 eV, dipole correction) relaxed up to 6 Å on each side of the interface, and the same atoms of each slab alone, for up to three pairs of endings. The values are those of the pair with the highest work of separation less the cost of its two cuts, which is the potential's less what the bare slabs gain in DFT. Band edges are those of the unstrained bulk crystals in HSE06, plus any spin–orbit shift from r²SCAN in VASP, lined up by the atoms' potentials in each slab's middle, and followed to the interface along any field there.", "check_against_measurements": {"summary": "The barriers were compared with published measurements on 249 pairs, whatever face was measured and with a pair's two barriers related by its measured gap, and were 0.45 eV off for electrons and 0.53 for holes (root mean square), with the largest misses on wide gaps. Their differences between two substrates under one metal beat predicting none, though for electrons only narrowly without the gaps of over 5 eV, but those between two metals on one substrate didn't: they were 0.44 eV off against 0.38, though 70% of those measured at 0.2 eV or more had the right sign. The works were compared with those of 62 pairs, mostly from liquid drops on ceramics or glass and then raised by 28% (the median by which the solid metals' calculated surface energies exceed their liquids' measured surface tensions), and were 0.76 J/m² too high on average, most of all on nitrides, SiC and diamond, and their differences were worse than predicting none (1.04 against 0.54 J/m²). The dipole is unchecked. Where two metals' barriers were calculated to differ by 0.65 eV or more, the measured difference was typically a third of that, so a ranking of metals is the calculation's, and may not hold in real contacts. The 25 electron barriers that were calculated at 0.6 eV or less, with 1.5 eV or more for holes, were 0.5 eV too low on average. About a fifth of the library was added after this comparison: most of its magnets, ordered alloys and semimetals, every crystal of over 24 atoms, and those with Pr, Nd or a noble gas. Eleven electron barriers with those metals, seven of them Cr's, were then 0.77 eV off, or 0.43 without Cr on BN, which was 2.2 eV too low. Three more were stopped unfinished.", "properties": {"electron barrier": {"bar": "missed, with an error in a change of substrate of 0.63 eV, against a bar of 0.40 and 1.31 for predicting no change", "least_change_taken_as_resolved": "0.65 eV"}, "hole barrier": {"bar": "missed, with an error in a change of substrate of 0.80 eV, against a bar of 0.40 and 1.71 for predicting no change", "least_change_taken_as_resolved": "0.8 eV"}}, "failed": {"a barrier's change between two metals on one substrate": "an error of 0.44 eV, against a bar of 0.40 and 0.38 for predicting no change", "work of separation": "an error in a change of 1.04 J/m², against a bar of 0.45 and 0.54 for predicting no change"}}, "known_limit": "Against measurements of liquid metals on crystals with a gap, this method's works of separation did worse than predicting no change. They are those of ideal, clean faces, and can be many times the measured ones, above all on diamond, SiC and nitrides.", "warnings": ["Only those faces of In₄Sn₃O₁₂ that have small cells were tried, so it may have one of lower energy.", "In₄Sn₃O₁₂ is an ordered cell, which stands for a crystal whose mixed atoms are usually disordered.", "Nothing tests how far the two crystals would react in time, or whether this interface could be grown. Other faces, endings or oxygen contents can give very different values."], "caution": "Some of these results are doubtful; see the notes after them.", "substrate": {"formula": "In4Sn3O12", "space_group": "P-1", "lattice_lengths_A": [6.178, 6.266, 12.492], "face": "(100)", "cells_in_the_ending": 1, "outer_planes_before_relaxing": "InSnO₄, In₂O₂ at 0.7 Å, SnO₂ at 1.5 Å, InO at 1.9 Å", "on_the_relaxed_bare_face": "each element's outermost atom lies at a depth of 0.0 Å for O, 0.4 Å for In and 0.5 Å for Sn", "hse06_gap_eV": 2.78, "r2scan_rvv10_gap_without_spin_orbit_coupling_eV": 1.78, "spin_orbit_coupling_included": true, "bare_ionisation_energy_eV": 7.98, "bare_electron_affinity_eV": 5.2}, "film": {"formula": "VIr3", "space_group": "Pm-3m", "lattice_lengths_A": [3.8, 3.8, 3.8], "face": "(110)", "cells_in_the_ending": 1, "outer_planes_before_relaxing": "VIr, Ir₂ at 1.3 Å, VIr at 2.7 Å", "on_the_relaxed_bare_face": "each element's outermost atom lies at a depth of 0.0 Å for Ir and 0.1 Å for V", "note": "The lattice lengths are the unstrained crystal's, and the bare levels the strained film's.", "bare_work_function_eV": 4.41}, "fit": "4 cells of VIr₃(110) on 1 of In₄Sn₃O₁₂(100), with [1-1-1] along [010], in 77.2 Å² and 232 atoms; the film is strained by −0.7% and −4.8% in the plane and +1.5% along its normal", "values": {"electron_barrier_eV": -0.37, "hole_barrier_eV": 3.15, "work_of_separation_J_per_m2": 2.46, "shortest_distance_across_A": 1.73, "interface_dipole_eV": -0.43}, "standard_errors": {"electron_barrier_eV": 0.37, "hole_barrier_eV": 0.37, "interface_dipole_eV": 0.37}, "definitions": {"electron_barrier_eV": "The substrate's conduction edge less the Fermi level.", "hole_barrier_eV": "The Fermi level less the substrate's valence edge.", "work_of_separation_J_per_m2": "The energy to part the interface into two relaxed slabs, with the film still strained.", "shortest_distance_across_A": "The shortest distance between an atom of the substrate and one of the film.", "interface_dipole_eV": "How far joining raises the film's levels against the substrate's, from where a common vacuum level puts them.", "standard_errors": "Rough allowances for tied endings, a field in a slab, charge in r²SCAN's bands or a semimetal's gap on the k-mesh. They aren't statistical, and leave out the method's own error."}, "search": ["the learned potential PET-MAD, with D3's dispersion, relaxed 32 placings of 2 pairs of endings, and has a work of separation of 2.53 J/m² for this one", "In₄Sn₃O₁₂ ends, before relaxing and in one cell of its face, in InSnO₄, In₂O₂ at 0.7 Å, SnO₂ at 1.5 Å, InO at 1.9 Å", "VIr₃ ends, before relaxing and in one cell of its face, in VIr, Ir₂ at 1.3 Å, VIr at 2.7 Å"], "other_endings": ["in the same DFT with VIr₃ ending in Ir₂, VIr at 1.3 Å, Ir₂ at 2.7 Å, which ranks 0.28 J/m² behind: electron barrier −0.24 eV, hole barrier 3.02 eV, dipole −0.12 eV and work of separation 2.19 J/m², with a bare work function of 4.84 eV for VIr₃ and Ir–O nearest across (its joined cell's furthest atom, of O, moved 0.35 Å; less sure, for charge in r²SCAN's own bands and a negative barrier)"], "bonding": "shortest distance across 1.73 Å (V–O, the film's atom first); contacts within 1.17 times their covalent radii and 0.7 Å of both atoms' shortest: V–O 3.9 per nm² at 1.73–1.79 Å, Ir–O 2.6 per nm² at 2.09–2.17 Å, Ir–Sn 1.3 per nm² at 2.59 Å, Ir–In 5.2 per nm² at 2.63–2.99 Å, V–In 1.3 per nm² at 3.06 Å", "structure": {"cell_A": [[6.266, 0.0, 0.0], [-2.047, 12.323, 0.0], [0.0, 0.0, 50.4]], "symbols": "O O O O Sn In O O In In O O Sn In O O O O Sn Sn O O O O In Sn O O In In O O In Sn O O O O O O O O Sn In O O In In O O Sn In O O O O Sn Sn O O O O In Sn O O In In O O In Sn O O O O O O O O Sn In O O In In O O Sn In O O O O Sn Sn O O O O In Sn O O In In O O In Sn O O O O O O O O Sn In O O In In O O Sn In O O O O Sn Sn O O O O In Sn O O In In O O In Sn O O O O Ir Ir V Ir Ir Ir V Ir Ir Ir V Ir Ir Ir V Ir Ir Ir V Ir Ir Ir V Ir Ir Ir V Ir Ir Ir V Ir Ir Ir V Ir Ir Ir V Ir Ir Ir V Ir Ir Ir V Ir Ir Ir V Ir Ir Ir V Ir Ir Ir V Ir Ir Ir V Ir Ir Ir V Ir Ir Ir V Ir Ir Ir V Ir Ir Ir V Ir", "substrate_atoms": 152, "positions_from_the_learned_potential_A": [[3.67, 9.64, 6.86], [0.95, 8.27, 6.77], [2.18, 2.0, 6.85], [4.71, 3.44, 6.93], [-0.74, 9.04, 7.26], [0.42, 2.89, 7.17], [0.59, 5.06, 7.46], [-0.46, 11.16, 7.41], [3.73, 11.54, 7.78], [4.78, 5.36, 7.79], [4.37, 7.37, 8.02], [5.34, 1.2, 8.15], [3.49, 2.38, 8.29], [2.38, 8.5, 8.28], [3.14, 4.43, 8.8], [2.17, 10.65, 8.89], [-0.28, 9.27, 9.23], [0.87, 2.99, 9.28], [0.28, 11.24, 9.33], [1.27, 5.02, 9.38], [2.75, 0.88, 9.55], [1.62, 7.01, 9.66], [-0.71, 5.52, 9.89], [-1.67, 11.81, 9.85], [-1.08, 7.62, 10.22], [-0.09, 1.5, 10.21], [4.46, 2.65, 10.27], [3.34, 8.74, 10.39], [3.12, 10.68, 11.13], [4.15, 4.54, 11.22], [0.93, 11.01, 11.28], [2.02, 4.93, 11.26], [3.16, 1.24, 11.66], [2.18, 7.42, 11.67], [5.12, 0.47, 11.75], [1.1, 1.91, 11.81], [0.2, 8.1, 11.83], [4.07, 6.65, 11.87], [-1.62, 10.74, 12.76], [2.26, 9.26, 12.83], [3.39, 3.13, 12.85], [-0.63, 4.59, 12.88], [0.26, 9.95, 12.93], [1.32, 3.82, 12.94], [2.5, 0.22, 13.4], [1.54, 6.44, 13.4], [0.35, 0.5, 13.42], [-0.67, 6.66, 13.52], [-0.95, 8.62, 14.17], [-0.01, 2.4, 14.29], [4.53, 3.6, 14.46], [3.45, 9.77, 14.48], [4.11, 5.63, 14.75], [3.18, 11.92, 14.81], [0.84, 10.4, 14.89], [1.84, 4.17, 15.03], [3.28, 0.08, 15.27], [2.22, 6.19, 15.33], [3.66, 2.1, 15.57], [2.61, 8.19, 15.71], [0.27, 6.67, 15.8], [1.39, 0.65, 15.85], [0.0, 8.82, 16.12], [0.97, 2.67, 16.14], [5.51, 3.88, 16.32], [4.4, 9.98, 16.43], [4.12, 11.94, 17.08], [5.15, 5.78, 17.18], [1.92, 12.16, 17.21], [3.0, 6.05, 17.21], [4.18, 2.46, 17.66], [3.2, 8.65, 17.68], [-0.14, 1.69, 17.72], [2.11, 3.15, 17.75], [1.19, 9.34, 17.77], [-1.2, 7.86, 17.84], [-0.62, 11.95, 18.73], [3.26, 10.47, 18.8], [4.39, 4.34, 18.83], [0.37, 5.8, 18.86], [1.25, 11.16, 18.9], [2.32, 5.03, 18.92], [2.53, 7.65, 19.37], [3.5, 1.43, 19.37], [1.34, 1.71, 19.4], [0.33, 7.87, 19.49], [0.05, 9.82, 20.15], [0.99, 3.61, 20.26], [-0.74, 4.81, 20.44], [-1.82, 10.98, 20.46], [5.11, 6.84, 20.73], [-0.04, 0.81, 20.78], [1.84, 11.61, 20.87], [2.84, 5.38, 21.01], [4.28, 1.29, 21.24], [3.21, 7.4, 21.31], [4.65, 3.31, 21.55], [3.61, 9.4, 21.68], [1.27, 7.88, 21.77], [2.39, 1.86, 21.83], [1.0, 10.03, 22.1], [1.97, 3.88, 22.12], [0.24, 5.08, 22.29], [-0.87, 11.19, 22.4], [0.9, 0.83, 23.06], [-0.12, 6.99, 23.16], [4.96, 1.04, 23.18], [3.99, 7.26, 23.18], [5.17, 3.67, 23.64], [4.19, 9.86, 23.65], [0.86, 2.9, 23.7], [3.1, 4.36, 23.73], [2.19, 10.55, 23.75], [-0.2, 9.07, 23.82], [2.44, 0.84, 24.77], [4.28, 11.68, 24.8], [-0.87, 5.55, 24.79], [1.37, 7.01, 24.84], [4.34, 0.05, 24.89], [3.31, 6.22, 24.84], [3.54, 8.92, 25.35], [4.47, 2.68, 25.46], [2.31, 2.92, 25.35], [1.34, 9.1, 25.37], [1.17, 11.01, 26.15], [1.95, 4.81, 26.26], [0.24, 6.05, 26.38], [-0.76, 12.24, 26.41], [-0.08, 8.07, 26.72], [0.96, 2.1, 26.86], [5.04, 0.49, 26.92], [3.81, 6.64, 26.9], [5.25, 2.54, 27.34], [4.35, 8.61, 27.18], [-0.75, 4.63, 27.53], [-1.43, 10.55, 27.7], [2.56, 9.04, 27.89], [3.36, 3.11, 28.05], [2.18, 11.19, 28.04], [2.94, 5.12, 28.04], [1.16, 6.31, 28.31], [2.39, 0.2, 28.23], [1.78, 2.08, 29.12], [1.67, 8.01, 29.45], [-0.34, 2.44, 29.3], [-0.81, 8.19, 29.7], [-0.41, 5.26, 29.54], [-0.73, 11.24, 29.49], [1.77, 4.29, 29.78], [3.89, 6.02, 29.51], [3.36, 11.38, 29.8], [0.96, 10.19, 29.55], [-0.67, 5.76, 43.63], [3.42, 4.23, 43.63], [3.45, 1.92, 42.48], [5.54, 3.46, 42.33], [3.46, 4.23, 40.98], [-0.71, 5.77, 40.98], [5.54, 3.46, 39.67], [3.45, 1.92, 39.62], [-0.71, 5.77, 38.28], [3.46, 4.23, 38.29], [3.45, 1.92, 36.92], [5.54, 3.46, 36.92], [3.46, 4.25, 35.55], [-0.7, 5.77, 35.57], [5.57, 3.48, 34.24], [3.46, 1.94, 34.17], [-0.59, 5.78, 32.38], [3.58, 4.28, 32.81], [3.49, 1.92, 31.7], [5.49, 3.25, 31.3], [3.51, 8.84, 43.63], [1.34, 7.31, 43.63], [1.37, 5.0, 42.48], [3.47, 6.54, 42.33], [1.38, 7.31, 40.98], [3.47, 8.85, 40.98], [3.46, 6.54, 39.67], [1.37, 5.0, 39.62], [3.47, 8.85, 38.28], [1.38, 7.31, 38.29], [1.37, 5.0, 36.92], [3.46, 6.54, 36.92], [1.38, 7.31, 35.56], [3.48, 8.86, 35.57], [3.5, 6.54, 34.15], [1.36, 5.03, 34.18], [3.49, 8.85, 32.83], [1.4, 7.36, 32.93], [1.59, 4.85, 31.46], [3.32, 6.62, 31.41], [1.44, 11.93, 43.63], [-0.74, 10.39, 43.63], [-0.71, 8.08, 42.48], [1.39, 9.62, 42.33], [-0.7, 10.39, 40.98], [1.4, 11.93, 40.98], [1.39, 9.62, 39.67], [-0.71, 8.08, 39.62], [1.4, 11.93, 38.28], [-0.7, 10.39, 38.29], [-0.71, 8.08, 36.92], [1.38, 9.62, 36.92], [-0.69, 10.38, 35.53], [1.39, 11.95, 35.57], [1.38, 9.6, 34.21], [-0.72, 8.05, 34.2], [1.4, 11.94, 32.79], [-0.71, 10.43, 32.74], [-0.75, 8.13, 31.4], [1.43, 9.58, 31.55], [1.4, 2.68, 43.63], [5.5, 1.15, 43.63], [3.48, 11.16, 42.48], [1.36, 0.38, 42.33], [5.54, 1.15, 40.98], [1.36, 2.69, 40.98], [1.36, 0.38, 39.67], [3.48, 11.16, 39.62], [1.36, 2.69, 38.28], [5.54, 1.15, 38.29], [3.48, 11.16, 36.92], [1.35, 0.38, 36.92], [5.53, 1.16, 35.57], [1.38, 2.7, 35.57], [1.36, 0.36, 34.28], [3.47, 11.16, 34.24], [1.34, 2.76, 32.82], [5.61, 1.11, 32.88], [3.42, 11.22, 31.54], [1.43, 0.54, 31.48]], "relaxed_positions_A": [[3.67, 9.64, 6.86], [0.95, 8.27, 6.77], [2.18, 2.0, 6.85], [4.71, 3.44, 6.93], [-0.74, 9.04, 7.26], [0.42, 2.89, 7.17], [0.59, 5.06, 7.46], [-0.46, 11.16, 7.41], [3.73, 11.54, 7.78], [4.78, 5.36, 7.79], [4.37, 7.37, 8.02], [5.34, 1.2, 8.15], [3.49, 2.38, 8.29], [2.38, 8.5, 8.28], [3.14, 4.43, 8.8], [2.17, 10.65, 8.89], [-0.28, 9.27, 9.23], [0.87, 2.99, 9.28], [0.28, 11.24, 9.33], [1.27, 5.02, 9.38], [2.75, 0.88, 9.55], [1.62, 7.01, 9.66], [-0.71, 5.52, 9.89], [-1.67, 11.81, 9.85], [-1.08, 7.62, 10.22], [-0.09, 1.5, 10.21], [4.46, 2.65, 10.27], [3.34, 8.74, 10.39], [3.12, 10.68, 11.13], [4.15, 4.54, 11.22], [0.93, 11.01, 11.28], [2.02, 4.93, 11.26], [3.16, 1.24, 11.66], [2.18, 7.42, 11.67], [5.12, 0.47, 11.75], [1.1, 1.91, 11.81], [0.2, 8.1, 11.83], [4.07, 6.65, 11.87], [-1.62, 10.74, 12.76], [2.26, 9.26, 12.83], [3.39, 3.13, 12.85], [-0.63, 4.59, 12.88], [0.26, 9.95, 12.93], [1.32, 3.82, 12.94], [2.5, 0.22, 13.4], [1.54, 6.44, 13.4], [0.35, 0.5, 13.42], [-0.67, 6.66, 13.52], [-0.95, 8.62, 14.17], [-0.01, 2.4, 14.29], [4.53, 3.6, 14.46], [3.45, 9.77, 14.48], [4.11, 5.63, 14.75], [3.18, 11.92, 14.81], [0.84, 10.4, 14.89], [1.84, 4.17, 15.03], [3.28, 0.08, 15.27], [2.22, 6.19, 15.33], [3.66, 2.1, 15.57], [2.61, 8.19, 15.71], [0.27, 6.67, 15.8], [1.39, 0.65, 15.85], [0.0, 8.82, 16.12], [0.97, 2.67, 16.14], [5.51, 3.88, 16.32], [4.4, 9.98, 16.43], [4.12, 11.94, 17.08], [5.15, 5.78, 17.18], [1.92, 12.16, 17.21], [3.0, 6.05, 17.21], [4.18, 2.46, 17.66], [3.2, 8.65, 17.68], [-0.14, 1.69, 17.72], [2.11, 3.15, 17.75], [1.19, 9.34, 17.77], [-1.2, 7.86, 17.84], [-0.62, 11.95, 18.73], [3.26, 10.47, 18.8], [4.39, 4.34, 18.83], [0.37, 5.8, 18.86], [1.25, 11.16, 18.9], [2.32, 5.03, 18.92], [2.53, 7.65, 19.37], [3.5, 1.43, 19.37], [1.34, 1.71, 19.4], [0.33, 7.87, 19.49], [0.05, 9.82, 20.15], [0.99, 3.61, 20.26], [-0.74, 4.81, 20.44], [-1.82, 10.98, 20.46], [5.11, 6.84, 20.73], [-0.04, 0.81, 20.78], [1.84, 11.61, 20.87], [2.84, 5.38, 21.01], [4.28, 1.29, 21.24], [3.21, 7.4, 21.31], [4.65, 3.31, 21.55], [3.61, 9.4, 21.68], [1.27, 7.88, 21.77], [2.39, 1.86, 21.83], [1.0, 10.03, 22.1], [1.97, 3.88, 22.12], [0.24, 5.08, 22.29], [-0.87, 11.19, 22.4], [0.9, 0.83, 23.06], [-0.12, 6.99, 23.16], [4.96, 1.04, 23.18], [3.99, 7.26, 23.18], [5.17, 3.67, 23.64], [4.19, 9.86, 23.65], [0.86, 2.9, 23.7], [3.1, 4.36, 23.73], [2.19, 10.55, 23.75], [-0.2, 9.07, 23.82], [2.44, 0.82, 24.71], [4.27, 11.69, 24.78], [-0.88, 5.56, 24.77], [1.37, 7.02, 24.82], [4.32, 0.05, 24.89], [3.32, 6.23, 24.87], [3.56, 8.9, 25.36], [4.45, 2.66, 25.41], [2.31, 2.92, 25.37], [1.36, 9.08, 25.43], [1.14, 11.01, 26.13], [1.94, 4.83, 26.24], [0.23, 6.05, 26.37], [-0.77, 12.23, 26.39], [-0.12, 8.06, 26.69], [0.92, 2.05, 26.73], [4.96, 0.49, 26.89], [3.78, 6.64, 26.92], [5.25, 2.52, 27.29], [4.32, 8.6, 27.27], [-0.78, 4.61, 27.43], [-1.53, 10.57, 27.66], [2.45, 9.02, 27.78], [3.32, 3.1, 27.97], [2.14, 11.21, 28.04], [2.91, 5.12, 28.06], [1.11, 6.29, 28.29], [2.31, 0.17, 28.24], [1.81, 2.06, 29.16], [1.58, 8.02, 29.41], [-0.29, 2.52, 29.19], [-1.12, 8.46, 29.55], [-0.42, 5.02, 29.48], [-0.78, 11.17, 29.49], [1.78, 4.31, 29.79], [3.94, 5.96, 29.52], [3.31, 11.43, 29.8], [0.94, 10.19, 29.51], [-0.69, 5.74, 43.65], [3.4, 4.21, 43.66], [3.43, 1.9, 42.5], [5.52, 3.44, 42.35], [3.44, 4.21, 41.0], [-0.74, 5.75, 41.0], [5.52, 3.43, 39.69], [3.43, 1.9, 39.64], [-0.74, 5.75, 38.31], [3.44, 4.21, 38.31], [3.43, 1.9, 36.94], [5.52, 3.44, 36.94], [3.43, 4.24, 35.56], [-0.72, 5.76, 35.63], [5.54, 3.47, 34.2], [3.44, 1.91, 34.2], [-0.64, 5.86, 32.34], [3.53, 4.29, 32.84], [3.48, 1.89, 31.72], [5.45, 3.3, 31.49], [3.49, 8.82, 43.65], [1.32, 7.29, 43.66], [1.35, 4.98, 42.5], [3.44, 6.52, 42.35], [1.36, 7.29, 41.0], [3.45, 8.83, 41.0], [3.44, 6.52, 39.69], [1.35, 4.98, 39.64], [3.45, 8.83, 38.31], [1.36, 7.29, 38.31], [1.35, 4.98, 36.94], [3.44, 6.52, 36.94], [1.37, 7.28, 35.56], [3.46, 8.84, 35.59], [3.47, 6.53, 34.12], [1.3, 5.0, 34.18], [3.46, 8.82, 32.86], [1.38, 7.31, 32.95], [1.52, 4.81, 31.49], [3.32, 6.62, 31.4], [1.42, 11.9, 43.65], [-0.76, 10.37, 43.66], [-0.73, 8.06, 42.5], [1.37, 9.6, 42.35], [-0.72, 10.37, 41.0], [1.37, 11.91, 41.0], [1.37, 9.6, 39.69], [-0.73, 8.06, 39.64], [1.37, 11.91, 38.31], [-0.72, 10.37, 38.31], [-0.73, 8.06, 36.94], [1.36, 9.6, 36.94], [-0.71, 10.36, 35.55], [1.38, 11.92, 35.6], [1.36, 9.57, 34.16], [-0.74, 8.02, 34.19], [1.37, 11.9, 32.81], [-0.76, 10.38, 32.69], [-0.92, 8.22, 31.26], [1.39, 9.55, 31.54], [1.38, 2.66, 43.65], [5.48, 1.13, 43.66], [3.46, 11.14, 42.5], [1.34, 0.36, 42.35], [5.52, 1.12, 41.0], [1.34, 2.67, 41.0], [1.33, 0.35, 39.69], [3.46, 11.14, 39.64], [1.34, 2.67, 38.31], [5.52, 1.13, 38.31], [3.46, 11.14, 36.94], [1.33, 0.36, 36.94], [5.52, 1.14, 35.58], [1.35, 2.67, 35.58], [1.34, 0.33, 34.29], [3.46, 11.13, 34.24], [1.35, 2.72, 32.85], [5.58, 1.07, 32.88], [3.37, 11.2, 31.54], [1.41, 0.51, 31.48]], "largest_force_eV_per_A": 0.059}, "notes_on_the_results": {"warnings": ["The Fermi level has reached r²SCAN's own conduction band, whose carriers hold it back, so the barriers are less sure. The edges are read just behind the relaxed atoms.", "A negative barrier's size isn't reliable, since the edges were corrected after the charge had settled, and the k-mesh misses the band's extremum. It means that there is little or no barrier, and that the other is about the gap.", "The crystals have begun to react or mix, and the values include that. These atoms have lost at least half of their shortest bonds to their own crystal, and are bonded to the other: 1 O of In₄Sn₃O₁₂ (from In to V)."]}, "run_times": ["structure search with the learned potential PET-MAD and D3 (232 atoms): 849 s on 16 vCPUs (AMD EPYC).", "r²SCAN+rVV10 potentials and edges of a bulk crystal in our DFT code (38 atoms): 14 s on 16 vCPUs (AMD EPYC).", "HSE06 band edges of a bulk crystal in our DFT code (38 atoms): 17 s on 60 vCPUs (AMD EPYC).", "r²SCAN+rVV10 relaxation of a slab in our DFT code, 5 runs (80 to 232 atoms): 71 to 2,545 s each on 16 vCPUs (AMD EPYC, Intel Xeon).", "r²SCAN+rVV10 single point of a slab in our DFT code, 2 runs (232 atoms): 268 to 337 s each on 60 vCPUs (AMD EPYC, Intel Xeon).", "r²SCAN+rVV10 single point of a slab in our DFT code, 3 runs (80 to 152 atoms): 41 to 248 s each on 16 vCPUs (AMD EPYC, Intel Xeon)."]}